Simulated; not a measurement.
{"title": "Ordered monolayers of R–COOH (R = phenyl) on bare Au(111)", "method": "Plane-wave PAW DFT in VASP 6.6.1, at 0 K with no vibrations. rev-vdW-DF2 relaxed the structures, and r²SCAN+rVV10, optB88-vdW and BEEF-vdW are single points on those. The three vdW-DFs use VASP's recommended PAW datasets at 500 eV, and r²SCAN+rVV10 harder ones at 600 eV. The single points have real-space projectors, a dipole correction and on a metal a finer mesh of k-points than the relaxations. Smearing is Gaussian, of 0.15 eV on a metal and otherwise 0.03, and energies are extrapolated to none. At each density, rigid molecules with extended chains were packed from random starts, the learned potential PET-MAD-S with D3 relaxed and varied the best of those, and DFT relaxed the lowest few. The free molecule is the lowest of up to four conformers, with its chain extended.", "known_errors": "This kind of calculation missed our marks against measured monolayers, each of which was compared at its measured density, or else at the one with the lowest energy per molecule. For 33 layers the change of work function was off by 0.5 to 0.6 eV (69 to 87%, by the functional), mostly too negative, which is about as poor as guessing one value. Only 8 of those were measured from a clean face, and there rev-vdW-DF2 was off by 0.4 eV (56%). The tilts of 22 were off by 23° (109%), mostly too large. The thicknesses of 13 were off by 18%, and the densities of 18 by 19%, both mostly too small. The energies are unchecked. A second, harder search of 55 random layers found a packing over 0.1 eV lower for 3 of them, by up to 0.3 eV (16%). It moved their changes of work function, which depend strongly on the packing, by about 0.14 eV (12%) on average, and by up to 1.6 eV. Finer k-points moved 16 layers' energies by at most 0.02 eV (0.3% on average). The layer is a perfect crystal with at most three molecules in its cell, on a flat face. So small a cell can space the heads unevenly, which overstates a layer's crowding. A real layer has disordered chains, domains and pinholes, and may rebuild the face, as thiolates do on Cu, Ag and Au by binding adatoms. The search started from the stated form of the head, with acidic protons free to move, so another form may be lower. No barrier to forming the layer, or to its falling apart, was calculated. The energies leave out the entropy that a gas loses on binding, and any solvent, so they don't by themselves say which density forms. ", "face": {"name": "bare Au(111)", "made": "The slab was cut from the bulk crystal, with 4 atomic layers. The lowest 2 are held at the bulk's places. It keeps the lattice constants of r²SCAN+rVV10, and was relaxed again in each layer's own cell.", "caveat": "The slab lacks the real face's herringbone reconstruction."}, "molecule": {"formula": "C₇H₆O₂", "smiles": "OC(=O)c1ccccc1", "R": "phenyl"}, "equation": "R–COOH → RCOO* + ½ H₂", "notation": "* marks what is on the face, and a negative energy is downhill from the clean face and the gas. A tilt is from the face's normal, and the thickness runs from the clean face's highest atom to each molecule's highest, both other than H, and is averaged over the cell's molecules. The change of work function is that of the vacuum level over the face, against that under the slab.", "layers": [{"molecules_per_nm²": 4.58, "area_per_molecule_Å²": 21.8, "molecules_in_the_cell": 2, "k_points": "5×8", "energy_of_the_equation_per_molecule_eV": {"rev-vdW-DF2": -0.11, "r²SCAN+rVV10": -0.22, "optB88-vdW": -0.31, "BEEF-vdW": 0.23}, "energy_per_area_in_rev-vdW-DF2_eV_per_nm²": -0.5, "change_of_work_function_eV": {"rev-vdW-DF2": -1.09, "r²SCAN+rVV10": -0.96, "optB88-vdW": -1.07, "BEEF-vdW": -0.85}, "work_function_of_the_clean_slab_eV": {"rev-vdW-DF2": 5.48, "r²SCAN+rVV10": 5.29, "optB88-vdW": 5.5, "BEEF-vdW": 5.38}, "tilt_of_each_tail_degrees": [8, 6], "thickness_Å": 7.0, "each_molecule's_bonds_to_the_face_Å": ["O–Au 2.22, O–Au 2.24", "O–Au 2.22, O–Au 2.23"], "packings_relaxed_with_the_potential": 80, "DFT's_other_packings_above_it_eV_per_molecule": [0.06, 0.1]}, {"molecules_per_nm²": 3.92, "area_per_molecule_Å²": 25.5, "molecules_in_the_cell": 2, "k_points": "6×6", "energy_of_the_equation_per_molecule_eV": {"rev-vdW-DF2": 0.0, "r²SCAN+rVV10": -0.11, "optB88-vdW": -0.17, "BEEF-vdW": 0.35}, "energy_per_area_in_rev-vdW-DF2_eV_per_nm²": 0.0, "change_of_work_function_eV": {"rev-vdW-DF2": -1.03, "r²SCAN+rVV10": -0.91, "optB88-vdW": -0.99, "BEEF-vdW": -0.79}, "work_function_of_the_clean_slab_eV": {"rev-vdW-DF2": 5.5, "r²SCAN+rVV10": 5.3, "optB88-vdW": 5.51, "BEEF-vdW": 5.39}, "tilt_of_each_tail_degrees": [9, 18], "thickness_Å": 6.9, "each_molecule's_bonds_to_the_face_Å": ["O–Au 2.23, O–Au 2.24", "O–Au 2.23, O–Au 2.26"], "packings_relaxed_with_the_potential": 80, "DFT's_other_packings_above_it_eV_per_molecule": [0.0, 0.04]}, {"molecules_per_nm²": 3.43, "area_per_molecule_Å²": 29.1, "molecules_in_the_cell": 1, "k_points": "8×8", "energy_of_the_equation_per_molecule_eV": {"rev-vdW-DF2": 0.09, "r²SCAN+rVV10": -0.02, "optB88-vdW": -0.05, "BEEF-vdW": 0.37}, "energy_per_area_in_rev-vdW-DF2_eV_per_nm²": 0.3, "change_of_work_function_eV": {"rev-vdW-DF2": -1.0, "r²SCAN+rVV10": -0.89, "optB88-vdW": -0.96, "BEEF-vdW": -0.77}, "work_function_of_the_clean_slab_eV": {"rev-vdW-DF2": 5.47, "r²SCAN+rVV10": 5.28, "optB88-vdW": 5.49, "BEEF-vdW": 5.37}, "tilt_of_each_tail_degrees": [8], "thickness_Å": 7.0, "each_molecule's_bonds_to_the_face_Å": ["O–Au 2.24, O–Au 2.24"], "packings_relaxed_with_the_potential": 60, "DFT's_other_packings_above_it_eV_per_molecule": [0.01, 0.01]}], "between_the_densities": {"molecules_per_nm²_with_the_lowest_energy_per_molecule": {"rev-vdW-DF2": 4.58, "r²SCAN+rVV10": 4.58, "optB88-vdW": 4.58, "BEEF-vdW": 4.58}, "one_density_is_within_0.05_eV_of_the_lowest_in_every_method": true, "energy_of_each_added_molecule_eV": {"from 3.43 to 3.92 per nm²": {"rev-vdW-DF2": -0.6, "r²SCAN+rVV10": -0.8, "optB88-vdW": -1.0, "BEEF-vdW": 0.2}, "from 3.92 to 4.58 per nm²": {"rev-vdW-DF2": -0.8, "r²SCAN+rVV10": -0.9, "optB88-vdW": -1.2, "BEEF-vdW": -0.5}}, "note": "An added molecule's energy is a small difference between two layers, which magnifies their errors several times."}, "structure_of_one_layer": {"molecules_per_nm²": 4.58, "cell_Å": [[-4.349, 7.533, 0.0], [-4.349, -2.511, 0.0], [0.0, 0.0, 36.0]], "atoms_Å": ["Au -1.45 -0.84 1.00 held", "Au -4.35 5.86 3.37 held", "Au -2.87 5.01 5.71", "Au -5.77 1.72 8.15", "Au -4.35 4.18 1.00 held", "Au -2.90 3.35 3.37 held", "Au -1.42 2.50 5.80", "Au -4.28 -0.84 8.17", "Au -7.25 4.18 1.00 held", "Au -5.80 3.35 3.37 held", "Au -4.34 2.49 5.77", "Au -2.86 1.73 8.17", "Au -2.90 1.67 1.00 held", "Au -1.45 0.84 3.37 held", "Au -0.01 0.02 5.77", "Au -7.20 4.17 8.07", "Au -5.80 1.67 1.00 held", "Au -4.35 0.84 3.37 held", "Au -2.89 0.03 5.80", "Au -1.39 -0.84 8.14", "Au -4.35 -0.84 1.00 held", "Au -2.90 -1.67 3.37 held", "Au -5.79 5.05 5.71", "Au -4.34 4.23 8.07", "O -1.64 -1.14 10.32", "C -2.78 -1.14 10.90", "O -3.93 -0.96 10.38", "C -2.75 -1.39 12.38", "C -1.53 -1.66 13.03", "C -1.51 -1.85 14.41", "C -2.69 -1.76 15.15", "C -3.90 -1.51 14.51", "C -3.93 -1.33 13.13", "H -0.61 -1.71 12.44", "H -0.56 -2.06 14.91", "H -2.67 -1.90 16.24", "H -4.84 -1.45 15.08", "H -4.87 -1.14 12.60", "O -2.79 2.07 10.37", "C -2.37 3.15 10.91", "O -1.81 4.14 10.33", "C -2.54 3.27 12.40", "C -2.16 4.45 13.06", "C -2.29 4.53 14.45", "C -2.79 3.44 15.17", "C -3.18 2.27 14.51", "C -3.07 2.19 13.12", "H -1.76 5.28 12.49", "H -1.99 5.44 14.96", "H -2.87 3.50 16.26", "H -3.58 1.42 15.07", "H -3.38 1.29 12.59"]}, "run_times": ["rev-vdW-DF2 relaxation of a molecule in VASP, with the learned potential PET-MAD-S choosing the steps (15 atoms): 346 s on 32 vCPUs (AMD EPYC).", "single points of a molecule in VASP, in rev-vdW-DF2, optB88-vdW, BEEF-vdW (15 atoms): 244 s on 32 vCPUs (AMD EPYC).", "single points of a molecule in VASP, in r²SCAN+rVV10 (15 atoms): 182 s on 32 vCPUs (AMD EPYC).", "rev-vdW-DF2 relaxation of a molecule in VASP, with the learned potential PET-MAD-S choosing the steps (2 atoms): 160 s on 8 vCPUs (AMD EPYC).", "single points of a molecule in VASP, in rev-vdW-DF2, optB88-vdW, BEEF-vdW (2 atoms): 206 s on 8 vCPUs (AMD EPYC).", "single points of a molecule in VASP, in r²SCAN+rVV10 (2 atoms): 183 s on 8 vCPUs (AMD EPYC).", "search over packings with the learned potential PET-MAD-S and D3, 2 runs (52 to 56 atoms): 205 to 361 s each on 32 vCPUs (AMD EPYC).", "rev-vdW-DF2 relaxation in VASP, with the learned potential PET-MAD-S choosing the steps, 6 runs (52 to 56 atoms): 603 to 2,501 s each on 32 vCPUs (AMD EPYC).", "rev-vdW-DF2 relaxation in VASP, with the learned potential PET-MAD-S choosing the steps, 12 runs (16 to 30 atoms): 601 to 2,182 s each on 16 vCPUs (AMD EPYC, Intel Xeon).", "single points in VASP, in rev-vdW-DF2, optB88-vdW, BEEF-vdW, 4 runs (52 to 56 atoms): 1,424 to 2,046 s each on 32 vCPUs (AMD EPYC).", "single points in VASP, in rev-vdW-DF2, optB88-vdW, BEEF-vdW, 8 runs (16 to 30 atoms): 1,327 to 2,278 s each on 16 vCPUs (AMD EPYC).", "single points in VASP, in r²SCAN+rVV10, 6 runs (16 to 56 atoms): 2,018 to 4,326 s each on 32 vCPUs (AMD EPYC, Intel Xeon).", "single points in VASP, in rev-vdW-DF2, with spin, 2 runs (52 to 56 atoms): 829 to 987 s each on 32 vCPUs (AMD EPYC).", "search over packings with the learned potential PET-MAD-S and D3 (30 atoms): 122 s on 16 vCPUs (AMD EPYC).", "single points in VASP, in rev-vdW-DF2, with spin (30 atoms): 771 s on 16 vCPUs (AMD EPYC)."]}